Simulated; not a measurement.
{"material": "P6₃/mmc Ru(0001) on Fm-3m RbCl(100)", "family": "metals on semiconductors and insulators", "design": {"substrate": "RbCl", "film": "Ru", "fit": 1}, "method": "One abrupt interface between two stoichiometric slabs in vacuum, at 0 K, with the film strained to the substrate. Indices are on the axes of each space group's standard setting. Each crystal was relaxed beforehand in r²SCAN+rVV10 in VASP. The learned potential PET-MAD ranked its faces and endings, and with D3 chose the arrangement, and but for magnetic metals and some other magnets set the film's thinning and inner displacements and each slab's far face, which DFT holds as they are. r²SCAN+rVV10 in our DFT code (PAW, 480 eV, dipole correction) relaxed up to 6 Å on each side of the interface, and the same atoms of each slab alone, for up to three pairs of endings. The values are those of the pair with the highest work of separation less the cost of its two cuts, which is the potential's less what the bare slabs gain in DFT. Band edges are those of the unstrained bulk crystals in HSE06, plus any spin–orbit shift from r²SCAN in VASP, lined up by the atoms' potentials in each slab's middle, and followed to the interface along any field there.", "check_against_measurements": {"summary": "The barriers were compared with published measurements on 249 pairs, whatever face was measured and with a pair's two barriers related by its measured gap, and were 0.45 eV off for electrons and 0.53 for holes (root mean square), with the largest misses on wide gaps. Their differences between two substrates under one metal beat predicting none, though for electrons only narrowly without the gaps of over 5 eV, but those between two metals on one substrate didn't: they were 0.44 eV off against 0.38, though 70% of those measured at 0.2 eV or more had the right sign. The works were compared with those of 62 pairs, mostly from liquid drops on ceramics or glass and then raised by 28% (the median by which the solid metals' calculated surface energies exceed their liquids' measured surface tensions), and were 0.76 J/m² too high on average, most of all on nitrides, SiC and diamond, and their differences were worse than predicting none (1.04 against 0.54 J/m²). The dipole is unchecked. Where two metals' barriers were calculated to differ by 0.65 eV or more, the measured difference was typically a third of that, so a ranking of metals is the calculation's, and may not hold in real contacts. The 25 electron barriers that were calculated at 0.6 eV or less, with 1.5 eV or more for holes, were 0.5 eV too low on average. About a fifth of the library was added after this comparison: most of its magnets, ordered alloys and semimetals, every crystal of over 24 atoms, and those with Pr, Nd or a noble gas. Eleven electron barriers with those metals, seven of them Cr's, were then 0.77 eV off, or 0.43 without Cr on BN, which was 2.2 eV too low. Three more were stopped unfinished.", "properties": {"electron barrier": {"bar": "missed, with an error in a change of substrate of 0.63 eV, against a bar of 0.40 and 1.31 for predicting no change", "least_change_taken_as_resolved": "0.65 eV"}, "hole barrier": {"bar": "missed, with an error in a change of substrate of 0.80 eV, against a bar of 0.40 and 1.71 for predicting no change", "least_change_taken_as_resolved": "0.8 eV"}}, "failed": {"a barrier's change between two metals on one substrate": "an error of 0.44 eV, against a bar of 0.40 and 0.38 for predicting no change", "work of separation": "an error in a change of 1.04 J/m², against a bar of 0.45 and 0.54 for predicting no change"}}, "known_limit": "Against measurements of liquid metals on crystals with a gap, this method's works of separation did worse than predicting no change. They are those of ideal, clean faces, and can be many times the measured ones, above all on diamond, SiC and nitrides. Our DFT code often warns that a k-mesh, which is shifted off Γ, lacks the crystal's symmetry. For 107 bulk crystals with that warning, the HSE06 gaps were within 0.1 eV of VASP's. Its effect on the slabs is untested.", "warnings": ["Nothing tests how far the two crystals would react in time, or whether this interface could be grown. Other faces, endings or oxygen contents can give very different values."], "substrate": {"formula": "RbCl", "space_group": "Fm-3m", "lattice_lengths_A": [6.553, 6.553, 6.553], "face": "(100)", "cells_in_the_ending": 1, "outer_planes_before_relaxing": "RbCl, RbCl at 3.3 Å", "on_the_relaxed_bare_face": "each element's outermost atom lies at a depth of 0.0 Å for Cl and 0.0 Å for Rb", "hse06_gap_eV": 6.29, "r2scan_rvv10_gap_without_spin_orbit_coupling_eV": 5.52, "spin_orbit_coupling_included": true, "bare_ionisation_energy_eV": 6.98, "bare_electron_affinity_eV": 0.69}, "film": {"formula": "Ru", "space_group": "P6_3/mmc", "lattice_lengths_A": [2.699, 2.699, 4.267], "face": "(0001)", "cells_in_the_ending": 1, "outer_planes_before_relaxing": "Ru, Ru at 2.1 Å", "note": "The lattice lengths are the unstrained crystal's, and the bare levels the strained film's.", "bare_work_function_eV": 5.1}, "fit": "10 cells of Ru(0001) on 3 of RbCl(100), with [1-100] along [011], in 64.4 Å² and 96 atoms; the film is strained by +3.0% and −0.9% in the plane and −0.3% along its normal", "values": {"electron_barrier_eV": 2.07, "hole_barrier_eV": 4.22, "work_of_separation_J_per_m2": 0.44, "shortest_distance_across_A": 2.74, "interface_dipole_eV": 2.34}, "standard_errors": {}, "definitions": {"electron_barrier_eV": "The substrate's conduction edge less the Fermi level.", "hole_barrier_eV": "The Fermi level less the substrate's valence edge.", "work_of_separation_J_per_m2": "The energy to part the interface into two relaxed slabs, with the film still strained.", "shortest_distance_across_A": "The shortest distance between an atom of the substrate and one of the film.", "interface_dipole_eV": "How far joining raises the film's levels against the substrate's, from where a common vacuum level puts them."}, "search": ["the learned potential PET-MAD, with D3's dispersion, relaxed 32 placings, and has a work of separation of 0.52 J/m² for this one", "RbCl ends, before relaxing and in one cell of its face, in RbCl, RbCl at 3.3 Å", "Ru ends, before relaxing and in one cell of its face, in Ru, Ru at 2.1 Å"], "other_endings": [], "bonding": "shortest distance across 2.74 Å (Ru–Cl, the film's atom first); contacts within 1.17 times their covalent radii and 0.7 Å of both atoms' shortest: Ru–Cl 3.1 per nm² at 2.74–2.75 Å, Ru–Rb 12.4 per nm² at 3.31–3.97 Å", "structure": {"cell_A": [[4.634, 0.0, 0.0], [0.0, 13.902, 0.0], [0.0, 0.0, 43.2]], "symbols": "Rb Cl Rb Cl Rb Cl Rb Cl Rb Cl Rb Cl Rb Cl Rb Cl Rb Cl Rb Cl Rb Cl Rb Cl Rb Cl Rb Cl Rb Cl Rb Cl Rb Cl Rb Cl Ru Ru Ru Ru Ru Ru Ru Ru Ru Ru Ru Ru Ru Ru Ru Ru Ru Ru Ru Ru Ru Ru Ru Ru Ru Ru Ru Ru Ru Ru Ru Ru Ru Ru Ru Ru Ru Ru Ru Ru Ru Ru Ru Ru Ru Ru Ru Ru Ru Ru Ru Ru Ru Ru Ru Ru Ru Ru Ru Ru", "substrate_atoms": 36, "positions_from_the_learned_potential_A": [[2.31, 2.32, 6.61], [4.63, 0.0, 6.61], [0.01, 0.01, 9.87], [2.32, 2.32, 9.86], [2.32, 2.32, 13.15], [0.0, 0.0, 13.15], [0.0, 0.0, 16.43], [2.32, 2.32, 16.43], [2.3, 2.33, 19.72], [4.62, 13.9, 19.79], [4.6, 0.01, 23.01], [2.29, 2.43, 23.41], [2.31, 6.95, 6.61], [4.63, 4.64, 6.61], [0.01, 4.64, 9.87], [2.32, 6.96, 9.86], [2.32, 6.95, 13.15], [0.0, 4.63, 13.15], [0.0, 4.63, 16.43], [2.32, 6.95, 16.43], [2.3, 6.94, 19.63], [4.61, 4.58, 19.71], [4.6, 4.73, 22.97], [2.28, 6.97, 22.79], [2.31, 11.59, 6.61], [4.63, 9.27, 6.61], [0.01, 9.28, 9.87], [2.32, 11.59, 9.86], [2.32, 11.58, 13.15], [0.0, 9.27, 13.15], [0.0, 9.27, 16.43], [2.32, 11.58, 16.43], [2.3, 11.56, 19.73], [4.62, 9.31, 19.71], [4.6, 9.2, 22.97], [2.29, 11.5, 23.4], [3.03, 9.75, 36.59], [2.28, 11.14, 34.55], [3.04, 9.75, 32.41], [2.28, 11.14, 30.3], [3.03, 9.76, 28.14], [2.28, 11.15, 26.02], [3.03, 12.53, 36.59], [2.28, 0.02, 34.55], [3.04, 12.53, 32.41], [2.29, 0.02, 30.3], [3.03, 12.5, 28.15], [2.3, 0.01, 26.14], [0.71, 11.14, 36.59], [4.6, 12.53, 34.55], [0.72, 11.14, 32.41], [4.6, 12.52, 30.3], [0.74, 11.13, 28.15], [4.61, 12.56, 26.15], [3.03, 1.41, 36.59], [2.28, 2.8, 34.55], [3.04, 1.41, 32.41], [2.28, 2.8, 30.3], [3.03, 1.43, 28.15], [2.28, 2.78, 26.02], [0.71, 0.02, 36.59], [4.6, 1.41, 34.55], [0.72, 0.02, 32.41], [4.6, 1.42, 30.3], [0.72, 0.02, 28.19], [4.61, 1.37, 26.14], [3.03, 4.19, 36.59], [2.28, 5.58, 34.55], [3.04, 4.19, 32.41], [2.29, 5.57, 30.31], [3.03, 4.17, 28.14], [2.29, 5.6, 26.12], [0.71, 2.8, 36.59], [4.6, 4.19, 34.55], [0.72, 2.8, 32.41], [4.6, 4.18, 30.3], [0.74, 2.8, 28.15], [4.61, 4.23, 26.14], [3.03, 6.97, 36.59], [2.28, 8.36, 34.55], [3.04, 6.97, 32.41], [2.29, 8.36, 30.31], [3.04, 6.97, 28.18], [2.29, 8.33, 26.12], [0.71, 5.58, 36.59], [4.6, 6.97, 34.55], [0.72, 5.58, 32.41], [4.6, 6.97, 30.31], [0.73, 5.58, 28.19], [4.6, 6.97, 26.14], [0.71, 8.36, 36.59], [4.6, 9.75, 34.55], [0.72, 8.36, 32.41], [4.6, 9.75, 30.3], [0.73, 8.36, 28.18], [4.61, 9.7, 26.14]], "relaxed_positions_A": [[2.31, 2.32, 6.61], [4.63, 0.0, 6.61], [0.01, 0.01, 9.87], [2.32, 2.32, 9.86], [2.32, 2.32, 13.15], [0.0, 0.0, 13.15], [0.0, 0.0, 16.43], [2.32, 2.32, 16.43], [2.3, 2.33, 19.77], [4.61, 13.9, 19.73], [4.59, 0.01, 22.95], [2.28, 2.41, 23.34], [2.31, 6.95, 6.61], [4.63, 4.64, 6.61], [0.01, 4.64, 9.87], [2.32, 6.96, 9.86], [2.32, 6.95, 13.15], [0.0, 4.63, 13.15], [0.0, 4.63, 16.43], [2.32, 6.95, 16.43], [2.3, 6.95, 19.63], [4.61, 4.59, 19.66], [4.59, 4.73, 22.91], [2.27, 6.96, 22.76], [2.31, 11.59, 6.61], [4.63, 9.27, 6.61], [0.01, 9.28, 9.87], [2.32, 11.59, 9.86], [2.32, 11.58, 13.15], [0.0, 9.27, 13.15], [0.0, 9.27, 16.43], [2.32, 11.58, 16.43], [2.3, 11.57, 19.78], [4.61, 9.31, 19.66], [4.59, 9.2, 22.91], [2.28, 11.52, 23.34], [3.03, 9.75, 36.61], [2.28, 11.14, 34.57], [3.04, 9.75, 32.43], [2.29, 11.14, 30.29], [3.03, 9.75, 28.16], [2.28, 11.16, 26.06], [3.03, 12.53, 36.61], [2.28, 0.02, 34.57], [3.04, 12.53, 32.43], [2.29, 0.02, 30.3], [3.03, 12.52, 28.17], [2.29, 0.02, 26.16], [0.72, 11.14, 36.61], [4.6, 12.53, 34.57], [0.72, 11.14, 32.43], [4.6, 12.52, 30.29], [0.73, 11.13, 28.18], [4.61, 12.55, 26.18], [3.03, 1.41, 36.61], [2.28, 2.8, 34.57], [3.04, 1.41, 32.43], [2.29, 2.8, 30.29], [3.03, 1.41, 28.17], [2.28, 2.78, 26.06], [0.72, 0.02, 36.61], [4.6, 1.41, 34.57], [0.72, 0.02, 32.43], [4.6, 1.41, 30.29], [0.73, 0.02, 28.2], [4.61, 1.38, 26.18], [3.03, 4.19, 36.61], [2.28, 5.58, 34.57], [3.04, 4.19, 32.43], [2.29, 5.57, 30.3], [3.03, 4.18, 28.16], [2.28, 5.61, 26.14], [0.72, 2.8, 36.61], [4.6, 4.19, 34.57], [0.72, 2.8, 32.43], [4.6, 4.18, 30.29], [0.73, 2.8, 28.18], [4.61, 4.22, 26.18], [3.03, 6.97, 36.61], [2.28, 8.36, 34.57], [3.04, 6.97, 32.43], [2.29, 8.36, 30.3], [3.04, 6.97, 28.19], [2.28, 8.33, 26.14], [0.72, 5.58, 36.61], [4.6, 6.97, 34.57], [0.72, 5.58, 32.43], [4.6, 6.97, 30.3], [0.73, 5.58, 28.2], [4.61, 6.97, 26.17], [0.72, 8.36, 36.61], [4.6, 9.75, 34.57], [0.72, 8.36, 32.43], [4.6, 9.75, 30.29], [0.73, 8.36, 28.2], [4.61, 9.72, 26.18]], "largest_force_eV_per_A": 0.023}, "run_times": ["structure search with the learned potential PET-MAD and D3 (96 atoms): 103 s on 16 vCPUs (Intel Xeon).", "r²SCAN+rVV10 potentials and edges of a bulk crystal in our DFT code (2 atoms): 4 s on 16 vCPUs (AMD EPYC).", "HSE06 band edges of a bulk crystal in our DFT code (2 atoms): 5 s on 16 vCPUs (AMD EPYC).", "r²SCAN+rVV10 relaxation of a slab in our DFT code, 3 runs (36 to 96 atoms): 58 to 550 s each on 16 vCPUs (Intel Xeon).", "r²SCAN+rVV10 single point of a slab in our DFT code, 3 runs (36 to 96 atoms): 35 to 337 s each on 16 vCPUs (Intel Xeon)."]}